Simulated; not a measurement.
{"property": "local vibrational modes of a defect", "host": "β-Si₃N₄", "formula": "Si3N4", "defect": "Al on a site of Si paired with Si on a site of N", "symbol": "Al_Si–Si_N", "charge": "+2", "space_group_of_the_host": "P6_3/m", "series": ["Local modes of Al on a site of Si paired with another defect, in β-Si₃N₄", "Local modes of Al_Si–Si_N in β-Si₃N₄, by charge", "Local modes of Al_Si–Si_N(+2) across hosts"], "method": "Every value is calculated by DFT, and not measured, in the plane-wave PAW program VASP 6.6.1, and is in the meta-GGA r²SCAN unless it's under another method's name. The cell has 84 sites, on the lattice of r²SCAN in our DFT code, with one mean-value k-point, a cutoff of 500 eV and the PAW files Al, N_GW_new and Si. Its charge has a uniform background, and its forces no correction for that. Each run began with a rough one in PBEsol, from neutral atoms, whose mismatch in charge can set off a BRMIX warning there. The form and spin that it starts from were the lowest at this charge in HSE06, in a search of many sites, shapes and spins in our DFT code, on an earlier build, in which this charge is stable for some Fermi levels. That leaves out states whose carrier spreads into the host's bands. Such a search misses a lower form in about 4% of cases. r²SCAN relaxed that start, and moved the light atom (Al#1) by ±0.02 Å along three axes. The other force constants began as the perfect supercell's in r²SCAN, with guessed springs for new bonds. Those that a local mode needs were then calculated, by further moves along it, until at least 95% of it lay along calculated moves. That analysis is by our own code. To compare methods, the screened hybrid HSE06 and the GGAs PBEsol and RPBE were each set to relax the defect in that cell, and to move it there along the highest of those modes, up to three (only the highest of a degenerate set), allowing for a small change in their shape. All keep that one lattice. Each method's own would change its values. There is no dispersion term, spin–orbit coupling, temperature or zero-point expansion of the lattice.", "lab_check": "For modes of heavier atoms, r²SCAN passed a check against 45 measured lines in semiconductors, with none in an oxide. It found no mode for one. Its harmonic values of the rest were 2.0% off on average and 9% at worst, and its changes between defects in one host were 8% off, with the right sign in 269 of the 270 that were over 3%. HSE06 was about 2% off, and PBEsol and RPBE 3 to 4% too low. Over both H and heavier atoms, 45 isotope shifts were 4.6% off. Most of the measured lines were read in abstracts, reviews and tables, and no mode in a gap of the host's bands was among them.", "known_error": "In 95 defects in oxides, nitrides and other crystals with wide gaps, a cell of about twice this size changed local modes by 0.5% on average and 2.6% at most, but for one that relaxed otherwise. A 2×2×2 k-mesh changed those of about 120 defects by 0.2% on average and 3% at most. Harder PAW files at 950 eV changed 115 defects' modes by 0.5% on average and 7% at most. Moving every atom changed three defects' by at most 0.2%. A mode near a band's edge can count as local in one cell and not in another, and one can be missed if it's weakly localised, above all in a gap, or if it lies mostly on a displaced neighbour. Under 1,000 cm⁻¹ HSE06's values, which come from its forces, are now and then rough. ", "definitions": "A local mode here lies outside the perfect crystal's phonon bands (over 1% above their top, or in a gap and 2.5% clear of them), and has at least 30% of its kinetic energy on the light atoms and their neighbours. The defect's other atoms may have modes of their own, which are given apart, and only where they were calculated and lie over 2% above the bands. The point group is that of the atoms within about 3 Å of the defect, to 0.05 Å. Modes that it makes degenerate are given as one, at their mean, since the cell's shape and its k-points can split them, and can lower the point group too. Wavenumbers are harmonic unless they're called anharmonic, and are for each element's commonest isotope. Whether a mode shows in infrared absorption or Raman scattering isn't calculated. A light atom's force constants and own wavenumbers are with every other atom held, along its three principal axes, and aren't lines of a spectrum. Its quartiles are those of the wavenumbers among which its kinetic energy along that axis is shared once all atoms move. Inside the host's bands these are rough, since they rest mostly on the perfect crystal's force constants, and are no sharp lines. A small v is a vacancy.", "structure_in_r²SCAN": {"shape": "One Al lies between the sites, with 4 N at 1.80 to 2.06 Å. One Si lies 0.84 Å from a 3-fold site of N, with 2 N at 1.91 to 1.98 Å and 2 Si at 2.24 to 2.34 Å. A 4-fold site of Si is empty, 1.36 Å from the Al and 1.48 Å from the Si. Those two atoms are 2.77 Å apart.", "point_group": "C1", "atoms_Å": {"Al#1": "0.000 0.000 0.000", "N#2": "1.055 0.212 -1.444", "N#3": "-0.493 -1.736 0.086", "N#4": "1.157 0.073 1.497", "N#5": "-0.004 2.061 0.086", "Si#6": "2.240 -1.423 0.784", "N#7": "2.478 -1.812 2.643", "Si#8": "0.984 1.892 1.569"}, "largest_force_left_eV/Å": 0.005}, "electrons_in_r²SCAN": {"net_spin_μB": 0, "least_gap_within_one_spin_at_the_k_point_eV": 2.63, "energies_of_other_net_spins_above_it_unrelaxed_eV": {"2 μB": 2.2}}, "top_of_the_host's_phonon_bands_in_r²SCAN": "1121 cm⁻¹, from the force constants of a perfect cell of 168 sites. Those lack the long-range field of the longest longitudinal optical waves, which may lie higher, or in a gap. Without that field a gap among the optical bands can also close, and a mode in it then isn't listed.", "local_modes": [{"r²SCAN_wavenumber_cm⁻¹": 816, "degeneracy": 1, "lies": "in the gap between the host's phonon bands, from 735 to 854 cm⁻¹", "motion": "It's mostly a motion of other atoms, with under a tenth of its kinetic energy on Al#1.", "shares_of_its_kinetic_energy": {"N#5": 0.45, "N#2": 0.12, "N#7": 0.09, "Si#8": 0.06, "Al#1": 0.03}, "moves_for_a_longest_of_1": {"Al#1": "-0.15 -0.04 0.07", "N#2": "0.22 0.29 -0.35", "N#3": "-0.01 0.00 -0.05", "N#4": "0.08 -0.03 0.16", "N#5": "0.84 -0.34 0.43", "N#7": "-0.18 0.39 -0.06", "Si#8": "-0.17 0.02 -0.18"}, "changes_of_bonds_with_those_moves": {"Al#1–N#2": 0.59, "Al#1–N#4": 0.21, "Al#1–N#5": -0.29}, "isotopes_in_r²SCAN": [{"change": "¹⁵N in place of ¹⁴N at N#5", "wavenumber_cm⁻¹": 804, "shift_cm⁻¹": -12.6}], "by_method_cm⁻¹": {"r²SCAN": 816, "HSE06": 819, "PBEsol": 803, "RPBE": 807}, "methods'_range_as_%_of_their_mean": 2.0}, {"r²SCAN_wavenumber_cm⁻¹": 779, "degeneracy": 1, "lies": "in the gap between the host's phonon bands, from 735 to 854 cm⁻¹", "motion": "It's mostly a motion of other atoms, with under a tenth of its kinetic energy on Al#1.", "shares_of_its_kinetic_energy": {"N#5": 0.34, "N#7": 0.26, "Si#8": 0.08, "N#4": 0.06}, "moves_for_a_longest_of_1": {"Al#1": "0.02 -0.02 -0.10", "N#2": "-0.02 0.07 0.09", "N#3": "0.04 0.10 0.02", "N#4": "-0.13 0.04 0.40", "N#5": "-0.10 0.15 0.98", "Si#6": "0.02 0.07 -0.04", "N#7": "0.27 -0.81 0.15", "Si#8": "-0.02 -0.07 -0.33"}, "changes_of_bonds_with_those_moves": {"Al#1–N#2": -0.17, "Al#1–N#3": -0.12, "Al#1–N#4": 0.31, "Al#1–N#5": 0.21}, "by_method_cm⁻¹": {"r²SCAN": 779, "HSE06": 785, "PBEsol": 769, "RPBE": 772}, "methods'_range_as_%_of_their_mean": 2.0}, {"r²SCAN_wavenumber_cm⁻¹": 775, "degeneracy": 1, "lies": "in the gap between the host's phonon bands, from 735 to 854 cm⁻¹, but so near them that the longest longitudinal optical waves, which the cell lacks, may reach it", "motion": "It's mostly a motion of other atoms, with under a tenth of its kinetic energy on Al#1.", "shares_of_its_kinetic_energy": {"N#5": 0.35, "N#7": 0.29, "N#4": 0.04}, "moves_for_a_longest_of_1": {"N#2": "0.05 0.14 -0.02", "N#4": "0.04 0.24 -0.24", "N#5": "-0.65 0.33 0.68", "Si#6": "-0.01 -0.08 0.02", "N#7": "0.04 0.91 -0.09", "Si#8": "0.07 -0.04 -0.14"}, "changes_of_bonds_with_those_moves": {"Al#1–N#4": -0.16, "Al#1–N#5": 0.38}, "by_method_cm⁻¹": {"r²SCAN": 775, "HSE06": 780, "PBEsol": 773, "RPBE": 777}, "methods'_range_as_%_of_their_mean": 0.8}], "light_atoms_in_r²SCAN": [{"atom": "Al#1", "neighbours_Å": {"N#2": 1.801, "N#3": 1.807, "N#4": 1.894, "N#5": 2.063}, "principal_axes": [{"axis": "0.47 0.78 -0.42", "force_constant_eV/Å²": 31.9, "own_wavenumber_cm⁻¹": 567, "quartiles_cm⁻¹": [310, 490, 680]}, {"axis": "-0.07 -0.44 -0.90", "force_constant_eV/Å²": 23.6, "own_wavenumber_cm⁻¹": 488, "quartiles_cm⁻¹": [260, 420, 610]}, {"axis": "0.88 -0.46 0.15", "force_constant_eV/Å²": 12.7, "own_wavenumber_cm⁻¹": 358, "quartiles_cm⁻¹": [210, 280, 390]}]}], "bonds_by_method_Å": {"mean from Al#1 to N#2 and N#3": {"r²SCAN": 1.804, "HSE06": 1.801, "PBEsol": 1.814, "RPBE": 1.815}}, "host_crystal": {"primitive_cell_Å": ["0.0000 0.0000 -2.9061", "3.8027 -6.5865 0.0000", "-7.6055 0.0000 0.0000"], "supercell_matrices": {"84 sites": [[2, 1, 0], [2, -1, -1], [-2, 0, -1]]}}, "run_times": ["r²SCAN relaxation, force constants and local modes, in VASP, in the small cell (84 atoms): 4,870 s on 16 vCPUs (AMD EPYC).", "HSE06 relaxation and displacements, in VASP, in the small cell (84 atoms): 1,614 s on 16 vCPUs (Intel Xeon).", "PBEsol relaxation and displacements, in VASP, in the small cell (84 atoms): 384 s on 16 vCPUs (AMD EPYC).", "RPBE relaxation and displacements, in VASP, in the small cell (84 atoms): 354 s on 16 vCPUs (AMD EPYC).", "r²SCAN single point at another spin, in VASP, in the small cell (84 atoms): 96 s on 16 vCPUs (AMD EPYC)."]}